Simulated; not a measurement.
{"formula": "Zr5Ge3O", "space_group": "P6_3/mcm", "property": "plasma frequency and Fermi velocity", "method": {"name": "r²SCAN", "program": "The DFT code and BoltzTraP2 26.3.1", "known_error": "In our tests on 28 metals, its plasma frequencies missed the measured ones by 13% in the median and were mostly too high, most of all in the magnets Fe and FeSn, at 1.7 and 2.6 times the measured."}, "notes": ["BoltzTraP2 interpolated the bands from 171 irreducible k-points. The sums over the Fermi surface are at 300 K, without spin–orbit coupling. The plasma frequency is Drude's, unscreened. All electrons are taken to have one mean free path λ, which isn't calculated. Correlations that make electrons heavier are left out."], "values": {"plasma_frequency_eV": 2.99, "rms_fermi_velocity_1e5_m_per_s": 3.52, "resistivity_times_mean_free_path_1e-16_ohm_m2": 22.5, "lowest_plasma_frequency_eV": 2.38, "highest_plasma_frequency_eV": 3.94, "resistivity_times_mean_free_path_along_best_axis_1e-16_ohm_m2": 14.5, "resistivity_times_mean_free_path_along_worst_axis_1e-16_ohm_m2": 31.1}, "structure": {"cell": {"a": 8.005, "c": 5.614}, "sites": [["Zr", "4d", "1/3", "2/3", 0], ["Zr", "6g", 0.2414, 0, 0.25], ["Ge", "6g", 0.6002, 0, 0.25], ["O", "2b", 0, 0, 0]], "relaxed_in": "r²SCAN", "starting_structure": "a guess, made by putting other elements into a known structure and scaling its cell"}, "ground_state": {"method": "r²SCAN", "program": "dft", "energy_above_hull_meV_per_atom": 0, "magnetic_order": "none"}, "notes_on_the_results": {"notes": ["The plasma frequency is 2.38 eV in the ab plane and 3.94 along c, with a root mean square of 2.99. On their own k-mesh, these sums have 0.48 states per eV and atom at the Fermi level.", "The resistivity times λ is 31.1 × 10⁻¹⁶ Ω m² in the ab plane and 14.5 along c, with a harmonic mean of 22.5."]}, "run_times": {"this_property": ["r²SCAN single point with band energies, 5 runs (18 atoms, 175 k-points): from 11 s (bands at 35 k-points) to 33 s (bands at 320 k-points) on 16 vCPUs (AMD EPYC), summing to 1.8 min.", "BoltzTraP2, band interpolation and Boltzmann transport, 3 runs (18 atoms, 9 bands): from 3 s (35 irreducible k-points) to 4 s (171 irreducible k-points) on 4 vCPUs (AMD EPYC), summing to 10 s.", "Together these used 29 vCPU-minutes."]}}